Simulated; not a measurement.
{"capacitor": "A film of wurtzite Al₀.₆₇Sc₀.₃₃N (0001), 8 cation planes thick, at the polar bulk's lattice, between Pt(111) electrodes, polarised upwards, with one N vacancy in the outermost layer at the bottom face", "model": "It's a periodic stack at 0 K, which starts as one domain with abrupt, coherent interfaces, though the search may move their outermost anions. One slab of the electrode joins the film's top to the next image's bottom, which shorts the capacitor. The cell's area is 55.3 Å², each plane has 6 of the film's cations, and the electrodes are strained onto it. The alloy is one ordered arrangement, with the same composition in every layer, and its rarer cations in zigzag chains of neighbours across the film, so its gap can differ from a random alloy's. Unless a change is named, the film starts stoichiometric, in whole bilayers. Polarisation is counted from the flat, layered form's, so it points to the metal-polar face.", "method": "Plane-wave PAW DFT in VASP 6.6.1 at 520 eV, with 3 irreducible k-points, Gaussian smearing of 0.15 eV and no spin. For each face the learned potential PET-MAD proposed structures, from a basin-hopping search of the registry and the outermost atoms' places, at one orientation of the electrode. Where it found several low ones, they were ranked by three DFT steps each, in a film of 6 cation planes whose middle was held as in the bulk. The whole stack's atoms and its third cell vector were then relaxed in r²SCAN+rVV10, with PET-MAD proposing the steps. Every other method is a single point on that structure. In that relaxed stack PET-MAD tried 6 anions to take. After three DFT steps its best starts had 0.04 eV, 0.60 eV, 0.00 eV and 0.04 eV (from the unrelaxed site) over the one that was relaxed in r²SCAN+rVV10, as a neutral cell. The defect repeats every 55 Å² (1.8×10¹⁴ cm⁻²), with its nearest image 5.6 Å away. A defect can trade electrons with the electrodes, and a charged one is then a sheet of charge, which can cost more than a dilute one would. The N goes to N₂ at 0 K, with no zero-point energy or correction of the molecule's binding. Where atoms took each other's sites, the defect is given where it ended. The emptied site is carried with the cation planes beside it. The bands' shifts are those of the electrostatic potential at the cations. A barrier is the distance from the Fermi level to the film's band edge, extrapolated to its outermost cations along the straight line of the electrostatic potential at its middle's atoms, whose slope is the field. In a polar (001) fluorite that line is fitted with a tail from each face, which falls to 31% a plane, so its field is the one that the middle would have without the faces' distortions. r²SCAN+rVV10's edges are those of a crystal that repeats the film's middle, on a Γ-centred mesh and without spin–orbit coupling. A layer's offset is null where it lacks a fifth or more of the bulk's anions.", "known_errors": "These energies have no measured values to be checked against. Faces of nearly the same energy can have very different barriers, and the search can miss a lower one. Between HfO₂, Hf₀.₅Zr₀.₅O₂ and ZrO₂ on one electrode, beyond the usual shift between those films, 30% of the barriers differed by over 0.25 eV (14% of their mean), and the worst by 2.5 eV, which can reverse the change on switching. So such a difference may come from the face that was found, and not from the film or electrode.", "the_film's_bulk": {"lattice": "stress-free", "atoms_in_its_cell": 12, "that_cell's_r²SCAN+rVV10_edges_A": [5.636, 5.657, 4.96], "angles_deg": [90.0, 90.0, 119.9], "gaps_eV": {"r²SCAN+rVV10": 3.28, "PBEsol": 2.8, "LDA": 2.75, "RPBE": 2.94, "TASK": 3.93, "HSE06": 4.2}, "the_polar_phase's_r²SCAN+rVV10_polarisation_across_the_film_uC_per_cm2": 106.3, "its_PBEsol_optical_permittivity": 5.7}, "the_electrodes": {"crystal": "fcc Pt", "face": "Pt(111)", "r²SCAN+rVV10_bulk_a_b_c_A": [3.935, 3.935, 3.935], "principal_strains_to_fit_the_film_percent": [1.8, 1.3], "atomic_planes": 5, "atoms_in_its_first_plane": {"Pt": 8}}, "energy_to_make_it_eV": {"r²SCAN+rVV10": 1.19, "PBEsol": 1.06, "LDA": 1.39, "RPBE": 0.57, "the_methods_agree_in_sign": "yes", "PBEsol_on_a_finer_k-mesh": 1.06, "r²SCAN+rVV10_with_spin": 1.2}, "without_the_defect": {"outcome": "It stays polar, with 102% of the bulk's polarisation across its middle.", "r²SCAN+rVV10_barriers_at_the_bottom_and_top_eV": {"for_electrons": [1.89, 2.22], "for_holes": [1.45, 1.12]}, "r²SCAN+rVV10_upward_field_MV_per_cm": 1.9}, "r²SCAN+rVV10_surroundings": {"the_emptied_site": {"height_above_the_bottom_cation_plane_A": -0.5, "its_nearest_atoms_before_A": "Al 1.85; Al 1.85; Pt 2.09; Sc 2.14; N 2.98", "and_after_A": "Pt 1.38; Al 1.85; Al 1.86; Sc 2.18; N 2.86; N 2.92"}, "electrons_that_the_electrode's_own_atoms_gain_at_the_bottom_and_top_by_Bader": [1.5, 0.02], "cation_planes_from_the_bottom": {"height_A": [0.0, 2.49, 4.98, 7.47, 9.96, 12.44, 14.92, 17.46], "cations'_offset_above_their_layer's_anions_A": [0.36, 0.51, 0.52, 0.52, 0.52, 0.51, 0.52, 0.57], "that_offset_in_the_bulk_A": [0.5, 0.5, 0.5, 0.5, 0.5, 0.5, 0.5, 0.5], "states_at_the_Fermi_level_per_eV_and_cation": [0.023, 0.0033, 0.00038, 9.2e-05, 0.00035, 0.00074, 0.01, 0.017], "cations'_mean_Bader_charge_e": [2.2, 2.23, 2.23, 2.23, 2.23, 2.23, 2.23, 2.19], "that_offset_without_the_defect_A": [0.44, 0.52, 0.52, 0.51, 0.51, 0.51, 0.51, 0.56], "the_defect's_shift_of_the_bands_against_the_Fermi_level_eV": [-0.39, -0.17, -0.09, -0.08, -0.07, -0.05, -0.03, -0.02]}}, "r²SCAN+rVV10_structure": {"formula": "Sc16N47Al32Pt40", "cell_A": [[5.636, 0.0, 0.0], [0.0, 9.81, 0.0], [1.746, -0.818, 31.395]], "only_these_atoms_are_printed": "those within 4.5 Å of the defect", "the_emptied_site_x_y_z_A": [1.85, 6.77, -0.5], "atoms_x_y_z_A": "Pt 2.75 8.27 -4.63; Pt 1.33 5.88 -4.63; Pt 5.57 0.12 -2.78; Pt 2.86 4.84 -2.78; Pt 4.39 7.57 -2.44; Pt 2.53 9.66 -2.31; Pt 5.54 4.99 -2.31; Pt 1.72 7.02 -1.85; N 1.83 3.08 -0.46; N 4.68 8.04 -0.44; N 4.98 4.92 -0.21; Sc 2.87 4.87 -0.16; N 2.15 0.05 -0.15; Sc 0.03 0.08 -0.13; Al 0.08 6.61 0.01; Al 2.92 8.20 0.03; Al 0.09 3.25 0.12; N 0.25 6.72 1.88; N 3.02 7.97 1.89; N 2.77 4.90 2.04; N 5.57 0.02 2.09; Sc 2.03 9.79 2.39; Sc 4.86 4.93 2.40; Al 4.81 8.14 2.49; Al 1.99 6.56 2.54"}, "run_times": ["r²SCAN+rVV10 relaxation of the film's bulk crystal in VASP (12 atoms): 1,844 s on 32 vCPUs (AMD EPYC).", "r²SCAN+rVV10, PBEsol, LDA, RPBE, TASK band edges of the film's bulk crystal in VASP (12 atoms): 82 s on 32 vCPUs (Intel Xeon).", "HSE06 band edges of the film's bulk crystal in VASP (12 atoms): 927 s on 32 vCPUs (AMD EPYC).", "r²SCAN+rVV10 Berry phases and PBEsol optical permittivity of the film's bulk crystal in VASP (12 atoms): 672 s on 32 vCPUs (AMD EPYC).", "r²SCAN+rVV10 relaxation of an electrode's bulk crystal in VASP (4 atoms): 309 s on 16 vCPUs (AMD EPYC).", "r²SCAN+rVV10 relaxation and single points of a molecule in VASP (2 atoms): 178 s on 16 vCPUs (AMD EPYC).", "search for an interface's structure with the learned potential PET-MAD, 2 runs (88 atoms): 387 to 503 s each on 32 vCPUs (AMD EPYC, Intel Xeon).", "first relaxation of a capacitor with the learned potential PET-MAD, 7 runs (112 to 136 atoms): 14 to 24 s each on 8 vCPUs (AMD EPYC).", "r²SCAN+rVV10 relaxation of a capacitor in VASP, with steps from PET-MAD, 11 runs (112 to 136 atoms): 1,285 to 2,591 s each on 32 vCPUs (AMD EPYC, Intel Xeon).", "search for a defect's site with the learned potential PET-MAD (136 atoms): 54 s on 32 vCPUs (Intel Xeon).", "r²SCAN+rVV10 single point of a capacitor in VASP, with Bader charges by critic2, 2 runs (135 to 136 atoms): 751 to 1,056 s each on 32 vCPUs (AMD EPYC).", "PBEsol, LDA, RPBE single points of a capacitor in VASP, 2 runs (135 to 136 atoms): 996 to 1,020 s each on 32 vCPUs (Intel Xeon).", "PBEsol single point of a capacitor in VASP, 2 runs (135 to 136 atoms): 709 to 1,068 s each on 32 vCPUs (AMD EPYC, Intel Xeon).", "r²SCAN+rVV10 single point of a capacitor with spin in VASP, 2 runs (135 to 136 atoms): 2,890 to 4,445 s each on 32 vCPUs (AMD EPYC, Intel Xeon).", "TASK single point of a capacitor in VASP (136 atoms): 928 s on 32 vCPUs (Intel Xeon).", "r²SCAN+rVV10 band edges and Berry phase of a crystal that repeats the film's middle in VASP (12 atoms): 83 s on 32 vCPUs (AMD EPYC)."]}